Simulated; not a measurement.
{"material": "F-43m GaAs(110) on P-4m2 Ga₂AsP(100) [zincblende (110)]", "family": "junctions of semiconductors and insulators", "design": {"substrate": "Ga2AsP", "film": "GaAs", "fit": 1}, "method": "One abrupt interface between two stoichiometric slabs in vacuum, at 0 K, with the film strained to the substrate. Indices are on the axes of each space group's standard setting. Each crystal was relaxed beforehand in r²SCAN+rVV10 in VASP. The learned potential PET-MAD ranked its faces and endings, and with D3 chose the arrangement, and but for magnetic metals and some other magnets set the film's thinning and inner displacements and each slab's far face, which DFT holds as they are. r²SCAN+rVV10 in our DFT code (PAW, 480 eV, dipole correction) relaxed up to 6 Å on each side of the interface, and the same atoms of each slab alone, for up to three pairs of endings. The values are those of the pair with the highest work of separation less the cost of its two cuts, which is the potential's less what the bare slabs gain in DFT. Band edges are those of the unstrained bulk crystals in HSE06, plus any spin–orbit shift from r²SCAN in VASP, lined up by the atoms' potentials in each slab's middle, and followed to the interface along any field there.", "check_against_measurements": {"summary": "The valence offsets were compared with published measurements on 103 pairs, whatever face was measured, and the conduction offsets on 40, many of them derived from measured gaps. They were 0.91 and 0.93 eV off (root mean square). Half of the valence offsets were within 0.38 eV, but 19 missed by over 1 eV, and the worst by 3.9 eV. Sorted afterwards, those with a face that is said to be made neutral by a partly filled plane, or with a warning of a field, did no better than predicting no change, and those with a gap of over 6 eV were about 1.2 eV off. The work and the dipole are unchecked. About a fifth of the library was added after this comparison: most of its magnets, ordered alloys and semimetals, every crystal of over 24 atoms, and those with Pr, Nd or a noble gas.", "properties": {"valence offset": {"bar": "missed, with a mean error in a change of 0.92 eV, against a bar of 0.35 and 1.76 for predicting no change", "least_change_taken_as_resolved": "0.95 eV"}, "conduction offset": {"bar": "missed, with a mean error in a change of 0.70 eV, against a bar of 0.35 and 1.42 for predicting no change", "least_change_taken_as_resolved": "0.95 eV"}}}, "known_limit": "Our DFT code often warns that a k-mesh, which is shifted off Γ, lacks the crystal's symmetry. For 107 bulk crystals with that warning, the HSE06 gaps were within 0.1 eV of VASP's. Its effect on the slabs is untested.", "warnings": ["Under this face, Ga₂AsP's ordered cell has planes with unlike shares of As and P, where a random alloy's are alike. So its bare levels and the values belong to this ordering and ending, and needn't be the alloy's.", "Ga₂AsP is a small ordered cell, which stands for a crystal whose mixed atoms are usually disordered. Its gap and band edges may differ from a random one's by a few tenths of an eV.", "Nothing tests how far the two crystals would react in time, or whether this interface could be grown. Other faces, endings or oxygen contents can give very different values."], "substrate": {"formula": "Ga2AsP", "space_group": "P-4m2", "lattice_lengths_A": [3.912, 3.912, 5.561], "face": "(100)", "cells_in_the_ending": 1, "outer_planes_before_relaxing": "GaP, GaAs at 2.0 Å", "on_the_relaxed_bare_face": "each element's outermost atom lies at a depth of 0.0 Å for P, 0.5 Å for Ga and 2.1 Å for As", "hse06_gap_eV": 1.76, "r2scan_rvv10_gap_without_spin_orbit_coupling_eV": 1.45, "spin_orbit_coupling_included": true, "bare_ionisation_energy_eV": 5.4, "bare_electron_affinity_eV": 3.64}, "film": {"formula": "GaAs", "space_group": "F-43m", "lattice_lengths_A": [5.65, 5.65, 5.65], "face": "(110)", "cells_in_the_ending": 1, "outer_planes_before_relaxing": "GaAs, GaAs at 2.0 Å", "on_the_relaxed_bare_face": "each element's outermost atom lies at a depth of 0.0 Å for As and 0.7 Å for Ga", "note": "The lattice lengths are the unstrained crystal's, and the bare levels the strained film's.", "hse06_gap_eV": 1.31, "r2scan_rvv10_gap_without_spin_orbit_coupling_eV": 1.02, "spin_orbit_coupling_included": true, "bare_ionisation_energy_eV": 5.13, "bare_electron_affinity_eV": 3.83}, "fit": "1 cell of GaAs(110) on 1 of Ga₂AsP(100), with [1-10] along [010], in 21.8 Å² and 48 atoms; the film is strained by −1.6% and −2.1% in the plane and +1.1% along its normal", "values": {"valence_offset_eV": 0.23, "conduction_offset_eV": -0.22, "work_of_separation_J_per_m2": 1.9, "shortest_distance_across_A": 2.36, "interface_dipole_eV": -0.04, "alignment": "straddling (type I), with the lower conduction edge in GaAs and the higher valence edge in GaAs"}, "standard_errors": {}, "definitions": {"valence_offset_eV": "The film's valence edge less the substrate's.", "conduction_offset_eV": "The film's conduction edge less the substrate's.", "work_of_separation_J_per_m2": "The energy to part the interface into two relaxed slabs, with the film still strained.", "shortest_distance_across_A": "The shortest distance between an atom of the substrate and one of the film.", "interface_dipole_eV": "How far joining raises the film's levels against the substrate's, from where a common vacuum level puts them."}, "search": ["the learned potential PET-MAD, with D3's dispersion, relaxed 32 placings of 2 pairs of endings, and has a work of separation of 1.83 J/m² for this one", "Ga₂AsP ends, before relaxing and in one cell of its face, in GaP, GaAs at 2.0 Å", "GaAs ends, before relaxing and in one cell of its face, in GaAs, GaAs at 2.0 Å", "Ga₂AsP's indices are on its ordered cell's axes, and its (100) is the (110) face of its parent zincblende"], "other_endings": ["in the same DFT with Ga₂AsP ending in GaAs, GaP at 2.0 Å, which ranks 0.18 J/m² behind: valence offset +0.24 eV, conduction offset −0.22 eV, dipole −0.02 eV and work of separation 1.72 J/m², with a bare ionisation energy of 5.39 eV for Ga₂AsP and Ga–As nearest across (its joined cell's furthest atom, of Ga, moved 0.05 Å)"], "bonding": "shortest distance across 2.36 Å (Ga–P, the film's atom first); contacts within 1.17 times their covalent radii and 0.7 Å of both atoms' shortest: Ga–P 4.6 per nm² at 2.36 Å, As–Ga 4.6 per nm² at 2.43 Å", "structure": {"cell_A": [[3.912, 0.0, 0.0], [0.0, 5.561, 0.0], [0.0, 0.0, 60.48]], "symbols": "Ga As Ga P Ga As Ga P Ga As Ga P Ga As Ga P Ga As Ga P Ga As Ga P Ga As Ga As Ga As Ga As Ga As Ga As Ga As Ga As Ga As Ga As Ga As Ga As", "substrate_atoms": 24, "positions_from_the_learned_potential_A": [[1.96, 4.55, 7.88], [0.0, 0.17, 7.15], [0.01, 1.43, 9.27], [1.96, 2.78, 9.42], [1.96, 4.15, 11.37], [0.0, 0.04, 11.31], [0.0, 1.44, 13.29], [1.96, 2.78, 13.29], [1.96, 4.12, 15.25], [0.0, 0.0, 15.25], [0.0, 1.44, 17.21], [1.96, 2.78, 17.21], [1.96, 4.12, 19.16], [0.0, 0.0, 19.16], [0.0, 1.44, 21.12], [1.96, 2.78, 21.12], [1.96, 4.12, 23.07], [0.0, 0.0, 23.07], [3.91, 1.44, 25.03], [1.96, 2.78, 25.02], [1.96, 4.12, 26.96], [3.91, 5.56, 26.99], [3.91, 1.43, 28.95], [1.95, 2.77, 28.91], [3.9, 1.76, 52.64], [1.95, 2.96, 53.33], [1.96, 4.11, 51.15], [0.0, 5.54, 51.03], [3.91, 1.36, 49.01], [1.95, 2.79, 49.06], [1.95, 4.13, 47.02], [3.91, 5.54, 47.02], [3.91, 1.35, 45.0], [1.95, 2.76, 45.0], [1.95, 4.13, 42.98], [3.91, 5.54, 42.98], [3.91, 1.35, 40.96], [1.95, 2.76, 40.96], [1.95, 4.13, 38.94], [3.91, 5.54, 38.94], [3.91, 1.35, 36.92], [1.95, 2.76, 36.92], [1.95, 4.12, 34.9], [3.91, 5.53, 34.92], [3.91, 1.34, 32.91], [1.95, 2.76, 32.88], [1.95, 4.12, 30.84], [3.91, 5.55, 30.9]], "relaxed_positions_A": [[1.96, 4.55, 7.88], [0.0, 0.17, 7.15], [0.01, 1.43, 9.27], [1.96, 2.78, 9.42], [1.96, 4.15, 11.37], [0.0, 0.04, 11.31], [0.0, 1.44, 13.29], [1.96, 2.78, 13.29], [1.96, 4.12, 15.25], [0.0, 0.0, 15.25], [0.0, 1.44, 17.21], [1.96, 2.78, 17.21], [1.96, 4.12, 19.16], [0.0, 0.0, 19.16], [0.0, 1.44, 21.12], [1.96, 2.78, 21.12], [1.96, 4.12, 23.07], [0.0, 0.0, 23.07], [3.91, 1.44, 25.03], [1.96, 2.78, 25.02], [1.96, 4.12, 26.96], [3.91, 5.56, 26.99], [3.91, 1.43, 28.95], [1.95, 2.77, 28.91], [3.9, 1.76, 52.64], [1.95, 2.96, 53.33], [1.96, 4.11, 51.15], [0.0, 5.54, 51.03], [3.91, 1.36, 49.01], [1.95, 2.79, 49.06], [1.95, 4.13, 47.02], [3.91, 5.54, 47.02], [3.91, 1.35, 45.0], [1.95, 2.76, 45.0], [1.95, 4.13, 42.98], [3.91, 5.54, 42.98], [3.91, 1.35, 40.96], [1.95, 2.76, 40.96], [1.95, 4.13, 38.94], [3.91, 5.54, 38.94], [3.91, 1.35, 36.92], [1.95, 2.76, 36.92], [1.95, 4.12, 34.9], [3.91, 5.53, 34.92], [3.91, 1.34, 32.91], [1.95, 2.76, 32.88], [1.95, 4.12, 30.84], [3.91, 5.55, 30.9]], "largest_force_eV_per_A": 0.035}, "run_times": ["structure search with the learned potential PET-MAD and D3 (48 atoms): 87 s on 16 vCPUs (AMD EPYC).", "r²SCAN+rVV10 potentials and edges of a bulk crystal in our DFT code, 2 runs (2 to 4 atoms): 7 to 9 s each on 16 vCPUs (Intel Xeon).", "HSE06 band edges of a bulk crystal in our DFT code, 2 runs (2 to 4 atoms): 6 to 11 s each on 16 vCPUs (AMD EPYC, Intel Xeon).", "r²SCAN+rVV10 relaxation of a slab in our DFT code, 5 runs (24 to 48 atoms): 27 to 71 s each on 16 vCPUs (AMD EPYC, Intel Xeon).", "r²SCAN+rVV10 single point of a slab in our DFT code, 5 runs (24 to 48 atoms): 15 to 57 s each on 16 vCPUs (AMD EPYC)."]}